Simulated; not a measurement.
{"series": "Guests on sites of As at the intrinsic stacking fault on (1 1 1) in zinc-blende InAs", "what_changes": "the guest", "about": "These values are gathered from the members' own records, and the series may have further members that aren't given here. A pair of members is compared in the methods that have both. The methods disagree on it if two put it in opposite orders, each by more than any stated margin, and it's otherwise too close to tell if one is within that margin. Signs are counted likewise. A percentage is null where the mean size is within the margin. Agreement between methods doesn't show that they're right.", "quantities": [{"quantity": "the segregation energy on the site nearest the fault's middle, in eV", "methods_and_checks": [{"for": ["a vacancy of As, at a charge of +1", "O on a site of As, at a charge of +1", "S on a site of As, at a charge of +1", "Se on a site of As, at a charge of +1", "Te on a site of As, at a charge of +1"], "about": "Each energy is against a site far from the fault, and is negative where the fault binds the guest. The fault is polar: in r²SCAN an electron's potential energy steps by +0.029 eV across it, as the height rises towards the cation face. So a positive guest lies 0.029 eV higher anywhere below the fault, until free carriers screen the step. Its energies are shifted to count from the crystal on the other side, with the repeated cell's own field taken out. Every method takes r²SCAN's step, so they agree more than they otherwise would. r²SCAN relaxed a member in VASP 6.6.1, with plane waves and PAW, and any other functional is a single point on that structure, scaled to its own volume but for HSE06, which had one k-point and adds r²SCAN's change from that to its mesh. No segregation energy has been checked against a measurement. Any checks and tests that are quoted were made in another program, our DFT code, on like cells. On 33 cases in semiconductors, the two programs' segregation energies differed on average by 0.005 eV (2%) in r²SCAN and 0.004 (2%) in HSE06, and at most by 0.04 of 1.5 eV."}, {"for": ["C on a site of As, at a charge of −1", "Si on a site of As, at a charge of −1", "Ge on a site of As, at a charge of −1", "Sn on a site of As, at a charge of −1"], "about": "Each energy is against a site far from the fault, and is negative where the fault binds the guest. The fault is polar: in r²SCAN an electron's potential energy steps by +0.029 eV across it, as the height rises towards the cation face. So a negative guest lies 0.029 eV higher anywhere above the fault, until free carriers screen the step. Its energies are shifted to count from the crystal on the other side, with the repeated cell's own field taken out. Every method takes r²SCAN's step, so they agree more than they otherwise would. r²SCAN relaxed a member in VASP 6.6.1, with plane waves and PAW, and any other functional is a single point on that structure, scaled to its own volume but for HSE06, which had one k-point and adds r²SCAN's change from that to its mesh. No segregation energy has been checked against a measurement. Any checks and tests that are quoted were made in another program, our DFT code, on like cells. On 33 cases in semiconductors, the two programs' segregation energies differed on average by 0.005 eV (2%) in r²SCAN and 0.004 (2%) in HSE06, and at most by 0.04 of 1.5 eV."}, {"for": ["N on a site of As, neutral", "P on a site of As, neutral", "Sb on a site of As, neutral", "Bi on a site of As, neutral"], "about": "Each energy is against a site far from the fault, and is negative where the fault binds the guest. r²SCAN relaxed a member in VASP 6.6.1, with plane waves and PAW, and any other functional is a single point on that structure, scaled to its own volume but for HSE06, which had one k-point and adds r²SCAN's change from that to its mesh. No segregation energy has been checked against a measurement. Any checks and tests that are quoted were made in another program, our DFT code, on like cells. On 33 cases in semiconductors, the two programs' segregation energies differed on average by 0.005 eV (2%) in r²SCAN and 0.004 (2%) in HSE06, and at most by 0.04 of 1.5 eV."}], "members": [{"member": "a vacancy of As, at a charge of +1", "r2SCAN": -0.02, "HSE06": -0.022, "PBEsol": -0.029}, {"member": "C on a site of As, at a charge of −1", "r2SCAN": 0.042, "HSE06": 0.033, "PBEsol": 0.037}, {"member": "N on a site of As, neutral", "r2SCAN": 0.003, "HSE06": -0.007, "PBEsol": -0.003}, {"member": "O on a site of As, at a charge of +1", "r2SCAN": -0.001, "HSE06": -0.011, "PBEsol": -0.005}, {"member": "Si on a site of As, at a charge of −1", "r2SCAN": 0.031, "HSE06": 0.029, "PBEsol": 0.03}, {"member": "P on a site of As, neutral", "r2SCAN": 0.0, "HSE06": -0.001, "PBEsol": -0.001}, {"member": "S on a site of As, at a charge of +1", "r2SCAN": -0.002, "HSE06": -0.001, "PBEsol": -0.003}, {"member": "Ge on a site of As, at a charge of −1", "r2SCAN": 0.031, "HSE06": 0.029, "PBEsol": 0.031}, {"member": "Se on a site of As, at a charge of +1", "r2SCAN": -0.001, "HSE06": 0.001, "PBEsol": 0.0}, {"member": "Sn on a site of As, at a charge of −1", "r2SCAN": 0.018, "HSE06": 0.019, "PBEsol": 0.019}, {"member": "Sb on a site of As, neutral", "r2SCAN": -0.007, "HSE06": -0.005, "PBEsol": -0.007}, {"member": "Te on a site of As, at a charge of +1", "r2SCAN": -0.005, "HSE06": 0.0, "PBEsol": -0.005}, {"member": "Bi on a site of As, neutral", "r2SCAN": -0.007, "HSE06": -0.005, "PBEsol": -0.007}], "agreement": {"margin": 0.01, "all methods": {"on_each_member's_sign": {"agree": 5, "disagree": 0, "too_close_to_tell": 8}, "on_each_pair's_order": {"agree": 45, "disagree": 0, "too_close_to_tell": 33}}, "HSE06 against r2SCAN": {"on_each_member's_sign": {"agree": 5, "disagree": 0, "too_close_to_tell": 8}, "on_each_pair's_order": {"agree": 45, "disagree": 0, "too_close_to_tell": 33}, "mean_difference": -0.00177, "mean_absolute_difference_as_percent_of_the_mean_size": 29.2, "mean_absolute_difference_in_changes_between_members_as_percent_of_their_mean_size": 27.1}, "PBEsol against r2SCAN": {"on_each_member's_sign": {"agree": 5, "disagree": 0, "too_close_to_tell": 8}, "on_each_pair's_order": {"agree": 47, "disagree": 0, "too_close_to_tell": 31}, "mean_difference": -0.00192, "mean_absolute_difference_as_percent_of_the_mean_size": 17.3, "mean_absolute_difference_in_changes_between_members_as_percent_of_their_mean_size": 16.4}}}, {"quantity": "the segregation energy on the next site, 3.1 Å from the fault's middle, in eV", "methods_and_checks": [{"for": ["a vacancy of As, at a charge of +1", "O on a site of As, at a charge of +1", "S on a site of As, at a charge of +1", "Se on a site of As, at a charge of +1", "Te on a site of As, at a charge of +1"], "about": "Each energy is against a site far from the fault, and is negative where the fault binds the guest. The fault is polar: in r²SCAN an electron's potential energy steps by +0.029 eV across it, as the height rises towards the cation face. So a positive guest lies 0.029 eV higher anywhere below the fault, until free carriers screen the step. Its energies are shifted to count from the crystal on the other side, with the repeated cell's own field taken out. Every method takes r²SCAN's step, so they agree more than they otherwise would. r²SCAN relaxed a member in VASP 6.6.1, with plane waves and PAW, and any other functional is a single point on that structure, scaled to its own volume but for HSE06, which had one k-point and adds r²SCAN's change from that to its mesh. No segregation energy has been checked against a measurement. Any checks and tests that are quoted were made in another program, our DFT code, on like cells. On 33 cases in semiconductors, the two programs' segregation energies differed on average by 0.005 eV (2%) in r²SCAN and 0.004 (2%) in HSE06, and at most by 0.04 of 1.5 eV."}, {"for": ["C on a site of As, at a charge of −1", "Si on a site of As, at a charge of −1", "Ge on a site of As, at a charge of −1", "Sn on a site of As, at a charge of −1"], "about": "Each energy is against a site far from the fault, and is negative where the fault binds the guest. The fault is polar: in r²SCAN an electron's potential energy steps by +0.029 eV across it, as the height rises towards the cation face. So a negative guest lies 0.029 eV higher anywhere above the fault, until free carriers screen the step. Its energies are shifted to count from the crystal on the other side, with the repeated cell's own field taken out. Every method takes r²SCAN's step, so they agree more than they otherwise would. r²SCAN relaxed a member in VASP 6.6.1, with plane waves and PAW, and any other functional is a single point on that structure, scaled to its own volume but for HSE06, which had one k-point and adds r²SCAN's change from that to its mesh. No segregation energy has been checked against a measurement. Any checks and tests that are quoted were made in another program, our DFT code, on like cells. On 33 cases in semiconductors, the two programs' segregation energies differed on average by 0.005 eV (2%) in r²SCAN and 0.004 (2%) in HSE06, and at most by 0.04 of 1.5 eV."}, {"for": ["N on a site of As, neutral", "P on a site of As, neutral", "Sb on a site of As, neutral", "Bi on a site of As, neutral"], "about": "Each energy is against a site far from the fault, and is negative where the fault binds the guest. r²SCAN relaxed a member in VASP 6.6.1, with plane waves and PAW, and any other functional is a single point on that structure, scaled to its own volume but for HSE06, which had one k-point and adds r²SCAN's change from that to its mesh. No segregation energy has been checked against a measurement. Any checks and tests that are quoted were made in another program, our DFT code, on like cells. On 33 cases in semiconductors, the two programs' segregation energies differed on average by 0.005 eV (2%) in r²SCAN and 0.004 (2%) in HSE06, and at most by 0.04 of 1.5 eV."}], "members": [{"member": "a vacancy of As, at a charge of +1", "r2SCAN": -0.023, "HSE06": -0.026, "PBEsol": -0.034}, {"member": "C on a site of As, at a charge of −1", "r2SCAN": 0.044, "HSE06": 0.039, "PBEsol": 0.039}, {"member": "N on a site of As, neutral", "r2SCAN": -0.001, "HSE06": -0.01, "PBEsol": -0.008}, {"member": "O on a site of As, at a charge of +1", "r2SCAN": -0.013, "HSE06": -0.025, "PBEsol": -0.018}, {"member": "Si on a site of As, at a charge of −1", "r2SCAN": 0.037, "HSE06": 0.037, "PBEsol": 0.036}, {"member": "P on a site of As, neutral", "r2SCAN": 0.001, "HSE06": 0.0, "PBEsol": 0.0}, {"member": "S on a site of As, at a charge of +1", "r2SCAN": -0.009, "HSE06": -0.01, "PBEsol": -0.009}, {"member": "Ge on a site of As, at a charge of −1", "r2SCAN": 0.036, "HSE06": 0.036, "PBEsol": 0.036}, {"member": "Se on a site of As, at a charge of +1", "r2SCAN": -0.008, "HSE06": -0.009, "PBEsol": -0.007}, {"member": "Sn on a site of As, at a charge of −1", "r2SCAN": 0.027, "HSE06": 0.029, "PBEsol": 0.028}, {"member": "Sb on a site of As, neutral", "r2SCAN": -0.004, "HSE06": -0.003, "PBEsol": -0.004}, {"member": "Te on a site of As, at a charge of +1", "r2SCAN": -0.01, "HSE06": -0.009, "PBEsol": -0.009}, {"member": "Bi on a site of As, neutral", "r2SCAN": -0.007, "HSE06": -0.005, "PBEsol": -0.005}], "agreement": {"margin": 0.01, "all methods": {"on_each_member's_sign": {"agree": 6, "disagree": 0, "too_close_to_tell": 7}, "on_each_pair's_order": {"agree": 44, "disagree": 0, "too_close_to_tell": 34}}, "HSE06 against r2SCAN": {"on_each_member's_sign": {"agree": 6, "disagree": 0, "too_close_to_tell": 7}, "on_each_pair's_order": {"agree": 45, "disagree": 0, "too_close_to_tell": 33}, "mean_difference": -0.002, "mean_absolute_difference_as_percent_of_the_mean_size": 17.3, "mean_absolute_difference_in_changes_between_members_as_percent_of_their_mean_size": 18.4}, "PBEsol against r2SCAN": {"on_each_member's_sign": {"agree": 6, "disagree": 0, "too_close_to_tell": 7}, "on_each_pair's_order": {"agree": 45, "disagree": 0, "too_close_to_tell": 33}, "mean_difference": -0.00192, "mean_absolute_difference_as_percent_of_the_mean_size": 15.9, "mean_absolute_difference_in_changes_between_members_as_percent_of_their_mean_size": 16.8}}}]}